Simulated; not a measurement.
{"formula": "CsNaReH9", "space_group": "Pnma", "property": "effective masses", "method": {"name": "r²SCAN without spin–orbit coupling or phonons, as the bare bands' conductivity masses, averaged over each edge's carriers at 300 K", "program": "The DFT code and BoltzTraP2 26.3.1", "known_error": "We have no test on bands as narrow as its holes', whose masses depend strongly on the functional, and whose real carriers often hop as small polarons, while in our tests the electrons' masses of 12 semiconductors were 8% off HSE06's."}, "notes": ["A carrier's mass is the harmonic mean over directions.", "The distance to the next band is the least at one k-point, among the states within 0.1 eV of the edge.", "Spin–orbit coupling on its heavy atoms can change the masses markedly.", "The remaining notes are on the crystal's structure and ground state.", "The gap in r²SCAN is typically 20 to 30% too narrow, by our tests.", "With spin–orbit coupling a gap in r²SCAN is usually too narrow, so it needn't be nearer the real one than the gap without."], "values": {"electron_mass_mₑ": 2.5, "electron_masses_by_direction_mₑ": {"along b": 1.9, "along c": 1.9, "along a": 7.0}, "electron_density_of_states_mass_mₑ": 2.9, "effective_density_of_conduction_states_at_300_K_per_cm3": 1.2e+20, "conduction_bottom_at": "Γ", "distance_to_the_next_conduction_band_eV": 0.0, "hole_mass_mₑ": 3.6, "hole_masses_by_direction_mₑ": {"along c": 2.8, "along b": 3.4, "along a": 5.7}, "hole_density_of_states_mass_mₑ": 3.9, "effective_density_of_valence_states_at_300_K_per_cm3": 1.9e+20, "valence_top_at": "Γ", "distance_to_the_next_valence_band_eV": 0.0}, "structure": {"cell": {"a": 9.882, "b": 5.804, "c": 9.981}, "sites": [["Cs", "4c", 0.0074, 0.25, 0.1691], ["Na", "4c", 0.1337, 0.25, 0.5769], ["Re", "4c", 0.2926, 0.25, 0.8844], ["H", "4c", 0.1251, 0.25, 0.8606], ["H", "4c", 0.3454, 0.25, 0.0439], ["H", "4c", 0.3987, 0.25, 0.755], ["H", "8d", 0.0856, 0.5466, 0.4047], ["H", "8d", 0.217, 0.0366, 0.9732], ["H", "8d", 0.2498, 0.0457, 0.7705]], "relaxed_in": "r²SCAN", "starting_structure": "a guess, made by putting other elements into another crystal's structure, and relaxing or resizing it with learned potentials"}, "ground_state": {"method": "r²SCAN", "program": "dft", "energy_above_hull_meV_per_atom": 0, "magnetic_order": "none"}, "run_times": {"this_property": ["r²SCAN single point with band energies, 5 runs (48 atoms, 16 k-points): from 9 s (bands at 24 k-points) to 74 s (bands at 139 k-points) on 16 vCPUs (Intel Xeon), summing to 3.8 min.", "r²SCAN single point with band energies (48 atoms, 16 k-points, bands at 1 k-point): 23 s on 4 vCPUs (Intel Xeon).", "BoltzTraP2, band interpolation and Boltzmann transport (48 atoms, 15 bands, 260 irreducible k-points): 5 s on 4 vCPUs (AMD EPYC).", "Together these used 62 vCPU-minutes."]}}